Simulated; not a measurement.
{"material": "amorphous Mg₅₆Si₃₈Al₆ oxide", "family": "silicate, aluminate and oxynitride glasses", "design": {"Al": 6, "Mg": 56, "Sr": 0, "La": 0, "Y": 0, "Sc": 0, "Ta": 0, "Ti": 0, "nitrogen": 0}, "nominal_atomic_percent": {"Mg": 23.24, "Si": 15.77, "Al": 2.49, "O": 58.51}, "method": "One small cell of this glass, which a learned potential quenched from the melt. r²SCAN in the DFT code relaxed the atoms without spin, in a cell whose volume the potential had set, and HSE06 was run on the result. A gap lies between a cell's highest filled and lowest empty levels at Γ, so tail and defect states count. The formation energy is from the elements' crystals and O₂ and N₂ molecules, with no correction. The quench is many orders of magnitude faster than any real melt's, and the glass has no hydrogen or pores, so a deposited film may be denser or lighter. This composition may crystallise or unmix when it is really melted.", "check_against_measurements": "None of these values has been checked against measurements.", "atoms_in_the_cell": {"Al": 2, "Mg": 19, "O": 48, "Si": 13}, "shows_crystalline_order": false, "formation_energy_ev_per_atom": -2.944, "r2scan_gap_ev": 3.843, "hse06_gap_ev": 4.924, "relaxation": {"converged": true, "steps": 4, "energy_change_ev": -0.051, "largest_force_left_ev_per_angstrom": 0.056}, "structure_from_the_learned_potential": {"cubic_cell_side_angstrom": 10.012, "positions_angstrom": {"Al": [[9.162, 9.979, 6.278], [9.009, 8.339, 0.121]], "Mg": [[9.934, 6.829, 7.698], [4.972, 2.413, 4.08], [7.275, 7.385, 2.586], [0.066, 4.259, 6.023], [4.961, 7.12, 5.775], [7.872, 7.303, 5.316], [9.729, 2.649, 1.52], [4.51, 2.316, 0.621], [9.942, 9.606, 2.882], [2.969, 4.34, 5.274], [2.353, 4.638, 1.674], [7.24, 0.912, 9.07], [2.24, 9.642, 8.623], [7.744, 4.5, 3.271], [4.955, 0.236, 6.608], [1.951, 8.595, 5.539], [2.806, 8.164, 2.688], [1.86, 3.496, 8.499], [4.882, 5.076, 9.358]], "O": [[1.848, 0.043, 2.657], [4.513, 4.304, 1.122], [3.507, 6.332, 2.293], [4.21, 4.306, 3.728], [2.573, 1.849, 4.468], [1.345, 1.591, 8.906], [5.868, 1.494, 7.753], [6.548, 6.025, 5.997], [5.774, 0.756, 0.412], [5.246, 0.515, 4.69], [0.288, 9.364, 9.493], [8.964, 0.854, 7.764], [8.759, 6.364, 3.802], [6.239, 4.07, 7.881], [8.883, 1.587, 0.11], [6.39, 8.132, 4.235], [2.992, 0.476, 6.816], [1.105, 5.264, 4.605], [4.022, 3.183, 8.765], [9.493, 6.649, 9.781], [8.78, 4.476, 1.473], [1.884, 7.851, 7.412], [3.44, 6.178, 8.895], [6.251, 5.724, 2.615], [5.528, 8.447, 7.331], [1.616, 2.781, 2.144], [9.118, 8.227, 6.423], [8.084, 0.723, 5.154], [0.755, 6.017, 2.057], [1.559, 2.913, 6.499], [3.478, 6.016, 6.238], [0.806, 0.308, 5.675], [4.803, 9.043, 2.334], [7.657, 8.782, 9.029], [6.592, 6.343, 8.626], [3.974, 1.722, 2.371], [1.019, 7.862, 3.86], [8.681, 8.481, 1.805], [3.372, 9.656, 0.149], [8.682, 5.27, 7.208], [6.86, 2.665, 3.525], [8.893, 3.375, 4.74], [1.027, 4.42, 0.116], [3.801, 8.37, 4.603], [5.492, 8.102, 0.094], [4.462, 3.036, 6.071], [9.182, 1.405, 2.943], [1.299, 5.323, 7.505]], "Si": [[4.708, 5.245, 2.499], [2.439, 1.551, 2.829], [2.59, 6.339, 7.565], [6.276, 7.966, 8.693], [7.093, 5.367, 7.349], [0.403, 6.352, 3.652], [4.841, 9.484, 0.721], [9.92, 0.925, 9.086], [9.911, 5.395, 0.756], [5.099, 2.9, 7.527], [8.232, 1.993, 4.141], [1.985, 1.444, 5.946], [5.126, 9.134, 3.945]]}}, "structure_relaxed_by_dft": {"cubic_cell_side_angstrom": 10.012, "positions_angstrom": {"Al": [[9.15, 9.986, 6.28], [9.011, 8.339, 0.126]], "Mg": [[9.919, 6.813, 7.698], [4.99, 2.413, 4.063], [7.291, 7.38, 2.598], [0.059, 4.238, 6.012], [4.955, 7.114, 5.771], [7.852, 7.3, 5.329], [9.726, 2.64, 1.547], [4.534, 2.337, 0.624], [9.96, 9.615, 2.889], [2.992, 4.326, 5.266], [2.34, 4.633, 1.673], [7.248, 0.922, 9.085], [2.249, 9.635, 8.621], [7.749, 4.491, 3.29], [4.97, 0.247, 6.602], [1.954, 8.604, 5.55], [2.803, 8.171, 2.7], [1.851, 3.484, 8.485], [4.871, 5.097, 9.349]], "O": [[1.863, 0.045, 2.633], [4.519, 4.323, 1.112], [3.512, 6.342, 2.297], [4.208, 4.293, 3.705], [2.586, 1.841, 4.455], [1.35, 1.576, 8.896], [5.882, 1.509, 7.75], [6.532, 6.009, 5.989], [5.775, 0.761, 0.408], [5.256, 0.524, 4.69], [0.29, 9.353, 9.476], [8.959, 0.866, 7.768], [8.757, 6.363, 3.82], [6.223, 4.083, 7.892], [8.895, 1.574, 0.124], [6.382, 8.14, 4.235], [3.003, 0.473, 6.801], [1.106, 5.261, 4.607], [4.014, 3.185, 8.754], [9.478, 6.639, 9.779], [8.78, 4.464, 1.479], [1.873, 7.842, 7.414], [3.425, 6.189, 8.897], [6.251, 5.729, 2.619], [5.54, 8.461, 7.336], [1.625, 2.772, 2.132], [9.097, 8.226, 6.441], [8.068, 0.72, 5.16], [0.75, 6.016, 2.059], [1.569, 2.905, 6.495], [3.473, 6.007, 6.244], [0.799, 0.307, 5.672], [4.793, 9.057, 2.338], [7.659, 8.784, 9.035], [6.576, 6.356, 8.618], [3.994, 1.723, 2.36], [1.011, 7.863, 3.869], [8.682, 8.491, 1.808], [3.374, 9.651, 0.144], [8.67, 5.264, 7.212], [6.871, 2.658, 3.504], [8.884, 3.372, 4.74], [1.019, 4.413, 0.111], [3.803, 8.379, 4.61], [5.486, 8.107, 0.099], [4.484, 3.045, 6.066], [9.206, 1.403, 2.971], [1.294, 5.318, 7.514]], "Si": [[4.707, 5.249, 2.499], [2.459, 1.552, 2.812], [2.583, 6.335, 7.565], [6.277, 7.977, 8.7], [7.08, 5.366, 7.35], [0.398, 6.351, 3.66], [4.835, 9.494, 0.722], [9.921, 0.922, 9.086], [9.905, 5.38, 0.757], [5.094, 2.9, 7.526], [8.231, 1.988, 4.145], [1.99, 1.437, 5.926], [5.121, 9.15, 3.945]]}}, "run_times": ["a learned potential's quench at 7 K/ps in LAMMPS, 4 melts to a run, 4 runs (400 atoms): 3,497 to 3,622 s each on 4 vCPUs (Intel Xeon).", "a learned potential's quench of 6 small cells in LAMMPS (82 atoms): 216 s on 4 vCPUs (Intel Xeon).", "r²SCAN relaxation, 6 runs (82 atoms): 10 to 31 s each on 16 vCPUs (AMD EPYC, Intel Xeon).", "r²SCAN single point, 6 runs (82 atoms): 5 to 11 s each on 16 vCPUs (AMD EPYC, Intel Xeon).", "HSE06 single point, 6 runs (82 atoms): 15 to 25 s each on 16 vCPUs (AMD EPYC, Intel Xeon)."]}